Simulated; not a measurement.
{"series": "Adsorption of the hydrogen halides on amorphous Si₃N₄ with 4.3 NH₂ and 4.3 NH per nm²", "what_changes": "the halogen", "about": "These values are gathered from the members' own records, and the series may have further members that aren't given here. A pair of members is compared in the methods that have both. The methods disagree on it if two put it in opposite orders, each by more than any stated margin, and it's otherwise too close to tell if one is within that margin. Signs are counted likewise. A percentage is null where the mean size is within the margin. Agreement between methods doesn't show that they're right.", "quantities": [{"quantity": "adsorption energy, in eV", "methods_and_checks": ["Plane-wave PAW DFT, with one adsorbate in a periodic slab's cell. A learned potential proposed the poses, r²SCAN+rVV10 relaxed the best, and the other functionals took its lowest structure, which they relaxed again on metals and left as it was elsewhere, so another form may be lower in them. Each value is for the lowest structure found in which the adsorbate stays whole, counted from the clean slab and the free adsorbate, and is negative for binding. A member that reacted in every start, or in effect in its lowest structure, is missing. Reactions weren't searched for and no barrier was calculated, so a member with no remark on a lower product may be only metastable too. Members can also differ in their cell, as each one's coverage shows, and unlike surfaces in their slab's thickness and in how fully they're ended."], "members": [{"member": "HF", "note": "0.9 per nm²; hydrogen-bonded; counted from a metastable form of the clean slab; its class is unchecked against measurements", "r²SCAN+rVV10": -1.0, "rev-vdW-DF2": -0.95, "RPBE-D3": -0.93, "HSE06-D3": -0.93, "ωB97M-V": -0.89}, {"member": "HCl", "note": "0.9 per nm²; no bond to the surface; counted from a metastable form of the clean slab; the search also met a lower product of a reaction, at -1.41 eV in r²SCAN+rVV10; its class is unchecked against measurements", "r²SCAN+rVV10": -0.24, "rev-vdW-DF2": -0.23, "RPBE-D3": -0.25, "HSE06-D3": -0.27, "ωB97M-V": -0.25}, {"member": "HBr", "note": "0.9 per nm²; no bond to the surface; counted from a metastable form of the clean slab; the search also met a lower product of a reaction, at -1.56 eV in r²SCAN+rVV10; its class is unchecked against measurements", "r²SCAN+rVV10": -0.33, "rev-vdW-DF2": -0.31, "RPBE-D3": -0.35, "HSE06-D3": -0.4, "ωB97M-V": -0.33}], "agreement": {"margin": 0.05, "all methods": {"on_each_member's_sign": {"agree": 3, "disagree": 0}, "on_each_pair's_order": {"agree": 3, "disagree": 0}}, "rev-vdW-DF2 against r²SCAN+rVV10": {"on_each_member's_sign": {"agree": 3, "disagree": 0}, "on_each_pair's_order": {"agree": 3, "disagree": 0}, "mean_difference": 0.0267, "mean_absolute_difference_as_percent_of_the_mean_size": 5.1, "mean_absolute_difference_in_changes_between_members_as_percent_of_their_mean_size": 5.3}, "RPBE-D3 against r²SCAN+rVV10": {"on_each_member's_sign": {"agree": 3, "disagree": 0}, "on_each_pair's_order": {"agree": 3, "disagree": 0}, "mean_difference": 0.0133, "mean_absolute_difference_as_percent_of_the_mean_size": 6.4, "mean_absolute_difference_in_changes_between_members_as_percent_of_their_mean_size": 11.8}, "HSE06-D3 against r²SCAN+rVV10": {"on_each_member's_sign": {"agree": 3, "disagree": 0}, "on_each_pair's_order": {"agree": 3, "disagree": 0}, "mean_difference": -0.01, "mean_absolute_difference_as_percent_of_the_mean_size": 10.8, "mean_absolute_difference_in_changes_between_members_as_percent_of_their_mean_size": 18.4}, "ωB97M-V against r²SCAN+rVV10": {"on_each_member's_sign": {"agree": 3, "disagree": 0}, "on_each_pair's_order": {"agree": 3, "disagree": 0}, "mean_difference": 0.0333, "mean_absolute_difference_as_percent_of_the_mean_size": 7.6, "mean_absolute_difference_in_changes_between_members_as_percent_of_their_mean_size": 15.8}}}]}